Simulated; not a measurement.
{"formula": "Gd(SeO3)F", "space_group": "P-1", "property": "magnetic ground state among collinear orders", "method": {"name": "r²SCAN", "program": "dft", "known_error": "On compounds whose moments are Gd's in our tests, it told rightly whether a magnet has a net moment or is an antiferromagnet in 74 of 88, and gave a net moment to 14 of the 68 antiferromagnets. Its competing phases and elements may have used any of our builds. Put on one zero, their energies agreed within 0.13 meV per atom in nine of ten, but about one magnetic run in fifty ended in another state."}, "notes": ["The moments are spins alone, and a site's is that within a sphere whose radius is about 0.4 of its atom's shortest bond.", "The gap in r²SCAN is typically 20 to 30% too narrow, by our tests."], "caution": "Some of these results are doubtful; see the notes after them.", "values": {"magnetic_order": "ferromagnetic", "kind_of_order_is_decided_in_this_method": false, "net_moment_μB_per_formula_unit": 7.0, "magnetisation_T": 0.8, "site_moments_μB": {"Gd": 6.84}, "list_of_orders": [{"order": "spins opposed in none of the Gd–Gd pairs at 3.97 Å, all at 4.45 Å and all at 5.60 Å", "energy_meV_per_magnetic_atom": -0.2}, {"order": "spins opposed in half of the Gd–Gd pairs at 3.97 Å, all at 4.45 Å and none at 5.60 Å", "energy_meV_per_magnetic_atom": -0.2}, {"order": "spins opposed in half of the Gd–Gd pairs at 3.97 Å, all at 4.45 Å and all at 5.60 Å", "energy_meV_per_magnetic_atom": -0.2}, {"order": "spins opposed in all of the Gd–Gd pairs at 3.97 Å, all at 4.45 Å and none at 5.60 Å", "energy_meV_per_magnetic_atom": -0.2}, {"order": "parallel spins", "energy_meV_per_magnetic_atom": 0}]}, "structure": {"cell": {"a": 4.45, "b": 6.591, "c": 7.055, "alpha": 92.57, "beta": 95.08, "gamma": 96.82}, "sites": [["Gd", "2i", 0.0434, 0.1385, 0.2581], ["Se", "2i", 0.1813, 0.3547, 0.779], ["O", "2i", 0.0133, 0.1842, 0.9281], ["O", "2i", 0.085, 0.4917, 0.269], ["O", "2i", 0.1233, 0.1781, 0.5878], ["F", "2i", 0.4558, 0.8368, 0.76]], "relaxed_in": "r²SCAN", "starting_structure": "a guess, made by putting other elements into another crystal's structure, and relaxing or resizing it with learned potentials"}, "ground_state": {"method": "r²SCAN", "program": "dft", "energy_above_hull_meV_per_atom": 26}, "notes_on_the_results": {"notes": ["By their coarse meshes of k-points, the list's energies can be several meV off.", "The lowest orders that were compared lie within 1 meV per magnetic atom of each other, so in this method the crystal would order only below about 10 K, if at all, unless other pairs of spins couple more strongly.", "Another structure of this formula, one built by analogy with a form of HoSeO₃F, in space group P2_1/c, lies 18 meV per atom below the crystal.", "The magnetic order is undecided, since the lowest states are too close to rank with confidence. One of them has opposed spins and no net moment, and the values are for another. The pairs that F bridges at over 140° are Gd–F–Gd at 4.45 Å (169°).", "This is the lowest state found from 16 collinear starts. The list's distances and energies, per Gd, are from rougher runs with fewer k-points, on the structure relaxed from parallel spins. The differences below zero are too small for those runs to tell, and the lowest had no final run. The gap depends on the order: in r²SCAN and on the same k-points, another state, with opposed spins and no net moment, has a gap that is 0.09 eV wider. The list leaves out further states, from 0.0 up."]}}